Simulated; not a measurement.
{"formula": "Tl2SbCl3F2", "space_group": "P-1", "property": "Bader charges", "method": {"name": "r²SCAN+rVV10, with Bader's analysis of the density", "program": "our DFT code", "known_error": "In our tests on over 100 crystals, our DFT code's and VASP's mean charges of an element differed by 0.01 e in the median, and by about 0.3 e at most, in perchlorates, where our DFT code's match a calculation with all the electrons."}, "notes": ["Sites are numbered by element in the order of the structure's list, and are given only where an element's atoms differ by 0.05 e or more.", "A Bader charge is not an oxidation state: in a salt it's usually smaller, and in an alloy it also counts how the atoms share the space.", "Our own script averages the atoms' charges, and gives any maximum of the density on a bond between two like atoms of a non-metal or metalloid to those atoms.", "The values leave out spin–orbit coupling.", "The remaining notes are on the crystal's structure and ground state.", "Without spin–orbit coupling, the gap in r²SCAN+rVV10 of a halide of Tl or Pb is typically about 10% too narrow.", "With spin–orbit coupling a gap in r²SCAN+rVV10 is usually too narrow, so it needn't be nearer the real one than the gap without."], "structure": {"cell": {"a": 7.322, "b": 7.357, "c": 12.66, "alpha": 84.56, "beta": 79.27, "gamma": 61.14}, "sites": [["Tl", "2i", 0.1005, 1.0038, 0.681], ["Tl", "2i", 0.309, 0.3321, 0.0841], ["Tl", "2i", 0.4323, 0.3397, 0.6906], ["Sb", "1a", 0, 0, 0], ["Sb", "2i", 0.1969, 0.338, 0.3973], ["Cl", "1f", 0.5, 0, 0.5], ["Cl", "2i", 0.1462, 0.6684, 0.8783], ["Cl", "2i", 0.2008, 0.6965, 0.4984], ["Cl", "2i", 0.273, 0.1047, 0.8809], ["Cl", "2i", 0.292, 0.7741, 0.1227], ["F", "2i", 0.0186, 0.5472, 0.2993], ["F", "2i", 0.228, 0.1259, 0.3025], ["F", "2i", 0.4413, 0.3369, 0.3023]], "relaxed_in": "r²SCAN+rVV10", "starting_structure": "a guess, made by putting other elements into another crystal's structure, and relaxing or resizing it with learned potentials"}, "values": {"mean_charges_e": {"Tl": 0.8, "Sb": 1.94, "Cl": -0.68, "F": -0.76}, "charges_of_unlike_sites_e": {"Sb1": 1.68, "Sb2": 2.07, "Cl1": -0.7, "Cl2": -0.66, "Cl3": -0.72, "Cl4": -0.66, "Cl5": -0.66}, "mean_basin_volumes_Å3": {"Tl": 29.4, "Sb": 17.9, "Cl": 29.4, "F": 15.4}}, "ground_state": {"method": "r²SCAN+rVV10", "program": "our DFT code", "energy_above_hull_meV_per_atom": 5, "magnetic_order": "none"}, "run_times": {"this_property": ["Our DFT code, r²SCAN+rVV10 single point with Bader charges (24 atoms, 75 k-points): 28 s on 16 vCPUs (Intel Xeon)."]}}